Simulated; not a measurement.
{"formula": "La4Ir3Ga16", "space_group": "P4/mmm", "property": "Bader charges", "method": {"name": "r²SCAN, with Bader's analysis of the density", "program": "our DFT code", "known_error": "In our tests on over 100 crystals, our DFT code's and VASP's mean charges of an element differed by 0.01 e in the median, and by about 0.3 e at most, in perchlorates, where our DFT code's match a calculation with all the electrons."}, "notes": ["Sites are numbered by element in the order of the structure's list, and are given only where an element's atoms differ by 0.05 e or more.", "A Bader charge is not an oxidation state: in a salt it's usually smaller, and in an alloy it also counts how the atoms share the space.", "Our own script averages the atoms' charges, and gives any maximum of the density on a bond between two like atoms of a non-metal or metalloid to those atoms.", "Electrons between the atoms, as in an electride, count as an atom's unless the density has a maximum there.", "The values leave out spin–orbit coupling."], "structure": {"cell": {"a": 6.253, "c": 11.459}, "sites": [["La", "4i", 0, 0.5, 0.1965], ["Ir", "1a", 0, 0, 0], ["Ir", "2e", 0, 0.5, 0.5], ["Ga", "2g", 0, 0, 0.2255], ["Ga", "2h", 0.5, 0.5, 0.1893], ["Ga", "4j", 0.2892, 0.2892, 0], ["Ga", "8r", 0.2453, 0.2453, 0.3857]], "relaxed_in": "r²SCAN", "starting_structure": "a guess, made by putting other elements into a known structure and scaling its cell"}, "values": {"mean_charges_e": {"La": 1.33, "Ir": -1.37, "Ga": -0.08}, "charges_of_unlike_sites_e": {"Ir1": -1.21, "Ir2": -1.44, "Ga1": -0.27, "Ga2": -0.48, "Ga3": -0.22, "Ga4": 0.15}, "mean_basin_volumes_Å3": {"La": 21.1, "Ir": 23.7, "Ga": 18.3}}, "ground_state": {"method": "r²SCAN", "program": "our DFT code", "energy_above_hull_meV_per_atom": 22, "magnetic_order": "none"}, "run_times": {"this_property": ["Our DFT code, r²SCAN single point with Bader charges (23 atoms, 192 k-points): 34 s on 16 vCPUs (Intel Xeon)."]}}